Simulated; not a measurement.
{"material": "C2/c Nb₂O₅(100) on R-3m RbHoSe₂(10-14)", "family": "junctions of semiconductors and insulators", "design": {"substrate": "RbHoSe2", "film": "Nb2O5", "fit": 1}, "method": "One abrupt interface between two stoichiometric slabs in vacuum, at 0 K, with the film strained to the substrate. Indices are on the axes of each space group's standard setting. Each crystal was relaxed beforehand in r²SCAN+rVV10 in VASP. The learned potential PET-MAD ranked its faces and endings, and with D3 chose the arrangement, and but for magnetic metals and some other magnets set the film's thinning and inner displacements and each slab's far face, which DFT holds as they are. r²SCAN+rVV10 in our DFT code (PAW, 480 eV, dipole correction) relaxed up to 6 Å on each side of the interface, and the same atoms of each slab alone, for up to three pairs of endings. The values are those of the pair with the highest work of separation less the cost of its two cuts, which is the potential's less what the bare slabs gain in DFT. Band edges are those of the unstrained bulk crystals in HSE06, plus any spin–orbit shift from r²SCAN in VASP, lined up by the atoms' potentials in each slab's middle, and followed to the interface along any field there.", "check_against_measurements": {"summary": "The valence offsets were compared with published measurements on 103 pairs, whatever face was measured, and the conduction offsets on 40, many of them derived from measured gaps. They were 0.91 and 0.93 eV off (root mean square). Half of the valence offsets were within 0.38 eV, but 19 missed by over 1 eV, and the worst by 3.9 eV. Sorted afterwards, those with a face that is said to be made neutral by a partly filled plane, or with a warning of a field, did no better than predicting no change, and those with a gap of over 6 eV were about 1.2 eV off. The work and the dipole are unchecked. About a fifth of the library was added after this comparison: most of its magnets, ordered alloys and semimetals, every crystal of over 24 atoms, and those with Pr, Nd or a noble gas.", "properties": {"valence offset": {"bar": "missed, with a mean error in a change of 0.92 eV, against a bar of 0.35 and 1.76 for predicting no change", "least_change_taken_as_resolved": "0.95 eV"}, "conduction offset": {"bar": "missed, with a mean error in a change of 0.70 eV, against a bar of 0.35 and 1.42 for predicting no change", "least_change_taken_as_resolved": "0.95 eV"}}}, "known_limit": "Where our DFT code holds a lanthanide's 4f shell in the core, it uses pslibrary's PAW files with an added f projector. That projector was set by agreement with VASP, so a repeat in VASP isn't wholly independent. Our DFT code often warns that a k-mesh, which is shifted off Γ, lacks the crystal's symmetry. For 107 bulk crystals with that warning, the HSE06 gaps were within 0.1 eV of VASP's. Its effect on the slabs is untested.", "warnings": ["The 4f electrons of Ho are held in the core, as for a trivalent atom, by pslibrary's PAW files with an added f projector that was set by agreement with VASP.", "Nothing tests how far the two crystals would react in time, or whether this interface could be grown. Other faces, endings or oxygen contents can give very different values."], "caution": "Some of these results are doubtful; see the notes after them.", "substrate": {"formula": "RbHoSe2", "space_group": "R-3m", "lattice_lengths_A": [4.176, 4.176, 23.696], "face": "(10-14)", "cells_in_the_ending": 1, "outer_planes_before_relaxing": "RbHoSe, Se at 0.4 Å", "on_the_relaxed_bare_face": "each element's outermost atom lies at a depth of 0.0 Å for Rb, 0.0 Å for Se and 0.5 Å for Ho", "hse06_gap_eV": 2.56, "r2scan_rvv10_gap_without_spin_orbit_coupling_eV": 2.26, "spin_orbit_coupling_included": true, "bare_ionisation_energy_eV": 4.82, "bare_electron_affinity_eV": 2.26}, "film": {"formula": "Nb2O5", "space_group": "C2/c", "lattice_lengths_A": [12.77, 4.868, 5.545], "face": "(100)", "cells_in_the_ending": 1, "outer_planes_before_relaxing": "O₂, Nb₂ at 0.8 Å, O₂ at 1.2 Å, O₂ at 2.5 Å", "on_the_relaxed_bare_face": "each element's outermost atom lies at a depth of 0.0 Å for O and 0.7 Å for Nb", "note": "The lattice lengths are the unstrained crystal's, and the bare levels the strained film's.", "hse06_gap_eV": 4.11, "r2scan_rvv10_gap_without_spin_orbit_coupling_eV": 3.09, "spin_orbit_coupling_included": true, "bare_ionisation_energy_eV": 8.57, "bare_electron_affinity_eV": 4.46}, "fit": "4 cells of Nb₂O₅(100) on 3 of RbHoSe₂(10-14), with [010] along [3-2-1-1], in 115.9 Å² and 240 atoms; the film is strained by +4.4% and +2.9% in the plane and −2.5% along its normal", "values": {"valence_offset_eV": -3.32, "conduction_offset_eV": -1.78, "work_of_separation_J_per_m2": 0.69, "shortest_distance_across_A": 2.27, "interface_dipole_eV": 0.43, "alignment": "staggered (type II), with the lower conduction edge in Nb₂O₅ and the higher valence edge in RbHoSe₂"}, "standard_errors": {}, "definitions": {"valence_offset_eV": "The film's valence edge less the substrate's.", "conduction_offset_eV": "The film's conduction edge less the substrate's.", "work_of_separation_J_per_m2": "The energy to part the interface into two relaxed slabs, with the film still strained.", "shortest_distance_across_A": "The shortest distance between an atom of the substrate and one of the film.", "interface_dipole_eV": "How far joining raises the film's levels against the substrate's, from where a common vacuum level puts them."}, "search": ["the learned potential PET-MAD, with D3's dispersion, relaxed 32 placings, and has a work of separation of 0.77 J/m² for this one", "RbHoSe₂ ends, before relaxing and in one cell of its face, in RbHoSe, Se at 0.4 Å", "Nb₂O₅ ends, before relaxing and in one cell of its face, in O₂, Nb₂ at 0.8 Å, O₂ at 1.2 Å, O₂ at 2.5 Å", "the potential has no spin, and was given Y in place of Ho"], "other_endings": [], "bonding": "shortest distance across 2.27 Å (O–Ho, the film's atom first); contacts within 1.17 times their covalent radii and 0.7 Å of both atoms' shortest: O–Ho 5.2 per nm² at 2.27–2.46 Å, Nb–Se 3.4 per nm² at 2.58–3.00 Å, O–Rb 3.4 per nm² at 2.77–3.06 Å, Nb–Rb 0.9 per nm² at 3.38 Å", "structure": {"cell_A": [[4.176, 9.254, 0.0], [-8.352, 9.254, 0.0], [0.0, 0.0, 50.4]], "symbols": "Se Rb Ho Se Se Rb Ho Se Se Rb Ho Se Se Rb Ho Se Se Rb Ho Se Se Rb Ho Se Se Rb Ho Se Se Rb Ho Se Se Rb Ho Se Se Rb Ho Se Se Rb Ho Se Se Rb Ho Se Se Rb Ho Se Se Rb Ho Se Se Rb Ho Se Se Rb Ho Se Se Rb Ho Se Se Rb Ho Se O O Nb Nb O O O O O O Nb Nb O O O O Nb Nb O O O O O O Nb Nb O O O O Nb Nb O O O O O O Nb Nb O O O O Nb Nb O O O O O O Nb Nb O O O O Nb Nb O O O O O O Nb Nb O O O O Nb Nb O O O O O O Nb Nb O O O O Nb Nb O O O O O O Nb Nb O O O O Nb Nb O O O O O O Nb Nb O O O O Nb Nb O O O O O O Nb Nb O O O O Nb Nb O O O O O O Nb Nb O O O O Nb Nb O O O O O O Nb Nb O O O O Nb Nb O O O O O O Nb Nb O O", "substrate_atoms": 72, "positions_from_the_learned_potential_A": [[0.0, 11.72, 7.62], [-6.26, 8.98, 7.6], [-2.09, 13.54, 8.1], [-4.18, 15.54, 8.06], [-2.09, 13.61, 10.86], [-4.18, 10.91, 10.93], [-4.18, 15.62, 10.95], [-6.27, 8.29, 11.16], [-4.18, 6.27, 13.86], [-2.09, 12.85, 14.08], [-6.26, 8.23, 14.08], [-4.18, 10.18, 14.3], [-6.26, 8.16, 16.95], [-4.18, 14.74, 17.17], [-4.18, 10.11, 17.17], [-2.09, 12.06, 17.39], [0.01, 10.05, 20.01], [-6.24, 7.31, 20.38], [-2.12, 12.02, 20.29], [-4.19, 14.02, 20.53], [-2.29, 11.76, 23.01], [-4.31, 9.08, 23.26], [-0.05, 13.48, 23.58], [-2.01, 15.53, 23.76], [-4.17, 11.72, 7.62], [2.09, 8.98, 7.6], [-6.27, 13.54, 8.1], [-0.0, 6.29, 8.06], [-6.27, 13.61, 10.86], [0.0, 1.65, 10.93], [-0.0, 6.36, 10.95], [2.09, 8.29, 11.16], [-4.18, 15.53, 13.86], [-6.26, 12.85, 14.08], [2.09, 8.23, 14.08], [0.0, 0.93, 14.3], [2.09, 8.16, 16.95], [0.0, 5.49, 17.17], [0.0, 0.86, 17.17], [-6.26, 12.06, 17.39], [-4.21, 10.02, 20.0], [2.05, 7.38, 20.29], [-6.29, 12.1, 20.31], [0.01, 4.74, 20.43], [-6.29, 11.92, 23.09], [-8.26, 9.27, 23.22], [-4.26, 13.85, 23.56], [1.87, 7.03, 23.55], [0.0, 2.47, 7.62], [-2.08, 8.98, 7.6], [-2.09, 4.28, 8.1], [-4.18, 6.29, 8.06], [-2.09, 4.35, 10.86], [0.0, 10.91, 10.93], [-4.18, 6.36, 10.95], [-2.09, 8.29, 11.16], [-0.0, 6.27, 13.86], [-2.09, 3.6, 14.08], [-2.09, 8.23, 14.08], [0.0, 10.18, 14.3], [-2.09, 8.16, 16.95], [-4.18, 5.49, 17.17], [0.0, 10.11, 17.17], [-2.09, 2.81, 17.39], [0.03, 0.77, 20.0], [-2.05, 7.33, 20.36], [-2.01, 2.8, 20.37], [-4.17, 4.65, 20.62], [-1.84, 2.69, 23.21], [-0.25, 9.33, 23.3], [0.29, 4.74, 24.22], [-2.17, 6.3, 23.6], [-0.75, 12.5, 42.79], [-0.29, 6.59, 42.8], [-2.96, 3.6, 42.12], [0.78, 4.93, 42.12], [-1.25, 4.3, 42.19], [-3.85, 5.48, 42.22], [0.89, 5.4, 40.3], [0.93, 12.43, 40.3], [-1.51, 4.74, 38.96], [-4.35, 5.39, 38.96], [0.2, 5.05, 38.55], [-3.44, 3.91, 38.55], [-2.79, 7.42, 37.82], [-2.0, 2.25, 37.82], [0.05, 4.12, 36.72], [-2.83, 4.66, 36.73], [-2.95, 6.47, 35.98], [-1.4, 3.01, 35.98], [-1.25, 6.8, 35.59], [-0.47, 1.54, 35.59], [-1.63, 3.83, 34.27], [-3.72, 6.1, 34.27], [0.07, 12.37, 32.94], [0.34, 6.07, 32.95], [-2.39, 3.45, 32.55], [1.27, 4.6, 32.55], [-0.18, 3.48, 31.81], [-2.52, 5.26, 31.8], [1.63, 11.73, 30.69], [1.88, 5.35, 30.67], [-0.31, 2.57, 30.0], [-1.9, 6.01, 29.87], [-3.83, 5.19, 29.55], [-1.0, 4.5, 29.56], [-2.03, 6.6, 28.05], [-1.1, 2.16, 28.25], [0.72, 3.44, 26.29], [-1.81, 4.28, 26.14], [-2.43, 6.11, 26.2], [-1.13, 2.43, 26.43], [-0.12, 6.24, 25.87], [-0.77, 12.55, 25.61], [-2.84, 7.87, 42.79], [1.8, 11.22, 42.8], [-0.87, 8.23, 42.12], [2.86, 9.56, 42.12], [0.84, 8.93, 42.19], [-1.76, 10.11, 42.22], [2.98, 10.03, 40.3], [-1.15, 7.8, 40.3], [0.58, 9.37, 38.96], [-2.26, 10.02, 38.96], [2.28, 9.68, 38.55], [-1.35, 8.54, 38.55], [-0.7, 12.05, 37.82], [0.08, 6.88, 37.82], [2.14, 8.74, 36.72], [-0.74, 9.29, 36.73], [-0.86, 11.1, 35.98], [0.69, 7.63, 35.98], [0.84, 11.43, 35.59], [1.62, 6.16, 35.59], [0.45, 8.46, 34.27], [-1.63, 10.72, 34.27], [-2.01, 7.75, 32.94], [2.43, 10.7, 32.95], [-0.31, 8.07, 32.55], [3.36, 9.22, 32.55], [1.91, 8.11, 31.81], [-0.43, 9.88, 31.8], [-0.46, 7.12, 30.65], [-0.2, 0.75, 30.72], [1.76, 7.18, 29.93], [0.19, 10.63, 30.03], [-1.75, 9.77, 29.55], [1.09, 9.17, 29.54], [-0.12, 11.47, 28.3], [1.19, 6.91, 28.13], [3.07, 7.95, 26.41], [0.01, 8.99, 26.25], [-0.55, 10.97, 26.58], [1.15, 7.53, 26.3], [1.4, 10.97, 26.03], [-3.14, 8.08, 25.88], [0.29, 0.93, 42.79], [-3.42, 13.53, 42.8], [-6.09, 10.54, 42.12], [-2.36, 11.87, 42.12], [-4.38, 11.24, 42.19], [1.37, 3.17, 42.22], [-2.24, 12.35, 40.3], [-6.37, 10.11, 40.3], [-4.64, 11.69, 38.96], [0.87, 3.08, 38.96], [-2.94, 11.99, 38.55], [-6.57, 10.85, 38.55], [-5.93, 14.36, 37.82], [-5.14, 9.19, 37.82], [-3.08, 11.06, 36.72], [-5.96, 11.6, 36.73], [-6.08, 13.41, 35.98], [-4.53, 9.95, 35.98], [-4.38, 13.74, 35.59], [-3.6, 8.48, 35.59], [-4.77, 10.77, 34.27], [1.5, 3.78, 34.27], [-7.23, 10.06, 32.94], [-2.79, 13.01, 32.95], [-5.53, 10.39, 32.55], [-1.86, 11.54, 32.55], [-3.31, 10.42, 31.81], [-5.65, 12.2, 31.8], [-5.68, 9.42, 30.72], [-1.26, 12.3, 30.71], [-3.43, 9.49, 30.06], [-5.04, 12.95, 29.97], [-6.97, 12.09, 29.52], [-4.15, 11.44, 29.55], [-5.29, 13.66, 28.19], [-4.3, 8.95, 28.38], [-2.37, 10.47, 26.63], [-4.96, 11.24, 26.36], [-5.77, 12.9, 26.53], [-4.1, 9.45, 26.64], [-3.47, 13.41, 25.71], [0.0, 0.97, 25.83], [2.38, 5.56, 42.79], [-5.51, 8.9, 42.8], [-4.0, 15.17, 42.12], [-4.45, 7.25, 42.12], [-2.3, 15.87, 42.19], [3.46, 7.79, 42.22], [-4.33, 7.72, 40.3], [-4.29, 14.74, 40.3], [-2.55, 16.31, 38.96], [2.96, 7.71, 38.96], [-5.02, 7.37, 38.55], [-4.49, 15.48, 38.55], [-8.01, 9.73, 37.82], [-3.05, 13.82, 37.82], [-5.17, 6.43, 36.72], [-3.87, 16.23, 36.73], [-4.0, 18.04, 35.98], [-2.44, 14.57, 35.98], [-6.47, 9.11, 35.59], [-1.51, 13.1, 35.59], [-2.68, 15.4, 34.27], [3.59, 8.41, 34.27], [-5.15, 14.69, 32.94], [-4.88, 8.38, 32.95], [-3.44, 15.01, 32.55], [-3.95, 6.91, 32.55], [-1.22, 15.05, 31.81], [-3.57, 16.82, 31.8], [-3.59, 14.05, 30.67], [-3.3, 7.66, 30.69], [-1.36, 14.11, 29.95], [-7.13, 8.3, 30.05], [-4.87, 16.76, 29.58], [-2.05, 16.08, 29.57], [-7.38, 9.21, 28.33], [-1.96, 13.72, 28.16], [-4.21, 5.64, 26.25], [-2.89, 15.96, 26.81], [-7.64, 8.6, 26.63], [-2.06, 14.37, 26.37], [-5.86, 8.89, 25.89], [-5.82, 14.17, 25.21]], "relaxed_positions_A": [[0.0, 11.72, 7.62], [-6.26, 8.98, 7.6], [-2.09, 13.54, 8.1], [-4.18, 15.54, 8.06], [-2.09, 13.61, 10.86], [-4.18, 10.91, 10.93], [-4.18, 15.62, 10.95], [-6.27, 8.29, 11.16], [-4.18, 6.27, 13.86], [-2.09, 12.85, 14.08], [-6.26, 8.23, 14.08], [-4.18, 10.18, 14.3], [-6.26, 8.16, 16.95], [-4.18, 14.74, 17.17], [-4.18, 10.11, 17.17], [-2.09, 12.06, 17.39], [0.03, 10.07, 20.02], [-6.23, 7.3, 20.26], [-2.11, 11.98, 20.22], [-4.17, 13.99, 20.53], [-2.31, 11.73, 22.98], [-4.35, 9.05, 23.19], [-0.05, 13.39, 23.48], [-1.98, 15.46, 23.75], [-4.17, 11.72, 7.62], [2.09, 8.98, 7.6], [-6.27, 13.54, 8.1], [-0.0, 6.29, 8.06], [-6.27, 13.61, 10.86], [0.0, 1.65, 10.93], [-0.0, 6.36, 10.95], [2.09, 8.29, 11.16], [-4.18, 15.53, 13.86], [-6.26, 12.85, 14.08], [2.09, 8.23, 14.08], [0.0, 0.93, 14.3], [2.09, 8.16, 16.95], [0.0, 5.49, 17.17], [0.0, 0.86, 17.17], [-6.26, 12.06, 17.39], [-4.2, 10.01, 19.99], [2.07, 7.38, 20.25], [-6.27, 12.07, 20.26], [0.03, 4.71, 20.57], [-6.24, 11.88, 23.06], [-8.19, 9.26, 23.14], [-4.22, 13.77, 23.45], [1.85, 7.2, 23.58], [0.0, 2.47, 7.62], [-2.08, 8.98, 7.6], [-2.09, 4.28, 8.1], [-4.18, 6.29, 8.06], [-2.09, 4.35, 10.86], [0.0, 10.91, 10.93], [-4.18, 6.36, 10.95], [-2.09, 8.29, 11.16], [0.0, 6.27, 13.86], [-2.09, 3.6, 14.08], [-2.09, 8.23, 14.08], [0.0, 10.18, 14.3], [-2.09, 8.16, 16.95], [-4.18, 5.49, 17.17], [0.0, 10.11, 17.17], [-2.09, 2.81, 17.39], [0.04, 0.78, 19.99], [-2.06, 7.31, 20.25], [-1.98, 2.76, 20.29], [-4.15, 4.59, 20.63], [-1.79, 2.67, 23.31], [-0.47, 9.21, 23.17], [0.35, 4.77, 24.05], [-2.23, 6.22, 23.58], [-0.76, 12.5, 42.69], [-0.3, 6.59, 42.7], [-2.97, 3.6, 42.02], [0.76, 4.93, 42.03], [-1.26, 4.3, 42.09], [-3.86, 5.48, 42.12], [0.88, 5.4, 40.21], [0.92, 12.43, 40.21], [-1.52, 4.74, 38.86], [-4.36, 5.39, 38.86], [0.19, 5.05, 38.46], [-3.45, 3.91, 38.46], [-2.8, 7.42, 37.73], [-2.01, 2.25, 37.72], [0.04, 4.11, 36.63], [-2.84, 4.66, 36.63], [-2.96, 6.47, 35.89], [-1.41, 3.0, 35.88], [-1.26, 6.8, 35.49], [-0.48, 1.53, 35.49], [-1.64, 3.83, 34.17], [-3.73, 6.09, 34.17], [0.06, 12.37, 32.85], [0.33, 6.07, 32.85], [-2.4, 3.44, 32.45], [1.26, 4.59, 32.46], [-0.19, 3.48, 31.71], [-2.53, 5.25, 31.71], [1.63, 11.74, 30.6], [1.87, 5.34, 30.58], [-0.34, 2.55, 29.86], [-1.91, 6.03, 29.78], [-3.84, 5.2, 29.46], [-1.01, 4.51, 29.48], [-2.02, 6.66, 28.01], [-1.03, 2.19, 28.11], [0.72, 3.45, 26.09], [-1.87, 4.3, 26.17], [-2.49, 6.12, 26.15], [-1.18, 2.46, 26.23], [-0.1, 6.2, 25.77], [-0.78, 12.55, 25.54], [-2.85, 7.87, 42.69], [1.79, 11.21, 42.7], [-0.88, 8.22, 42.02], [2.85, 9.56, 42.03], [0.83, 8.92, 42.09], [-1.77, 10.1, 42.12], [2.97, 10.03, 40.21], [-1.16, 7.8, 40.21], [0.57, 9.37, 38.86], [-2.27, 10.02, 38.86], [2.27, 9.68, 38.46], [-1.36, 8.54, 38.46], [-0.72, 12.04, 37.73], [0.07, 6.87, 37.72], [2.13, 8.74, 36.63], [-0.75, 9.29, 36.63], [-0.87, 11.1, 35.89], [0.68, 7.63, 35.88], [0.83, 11.43, 35.49], [1.61, 6.16, 35.49], [0.44, 8.45, 34.17], [-1.64, 10.72, 34.17], [-2.02, 7.74, 32.85], [2.42, 10.69, 32.85], [-0.32, 8.07, 32.45], [3.35, 9.22, 32.46], [1.9, 8.11, 31.71], [-0.44, 9.88, 31.71], [-0.46, 7.13, 30.58], [-0.22, 0.73, 30.63], [1.73, 7.16, 29.81], [0.18, 10.64, 29.93], [-1.77, 9.76, 29.47], [1.08, 9.18, 29.46], [-0.16, 11.46, 28.23], [1.15, 6.93, 28.05], [3.03, 7.91, 26.42], [-0.1, 8.99, 26.11], [-0.64, 10.96, 26.5], [1.08, 7.55, 26.16], [1.37, 10.94, 26.05], [-3.14, 8.1, 25.8], [0.28, 0.93, 42.69], [-3.43, 13.53, 42.7], [-6.1, 10.54, 42.02], [-2.37, 11.87, 42.03], [-4.39, 11.24, 42.09], [1.36, 3.16, 42.12], [-2.25, 12.34, 40.21], [-6.38, 10.11, 40.21], [-4.65, 11.68, 38.86], [0.86, 3.08, 38.86], [-2.95, 11.99, 38.46], [-6.58, 10.85, 38.46], [-5.94, 14.36, 37.73], [-5.15, 9.19, 37.72], [-3.09, 11.05, 36.63], [-5.97, 11.6, 36.63], [-6.09, 13.41, 35.89], [-4.54, 9.95, 35.88], [-4.39, 13.74, 35.49], [-3.61, 8.47, 35.49], [-4.78, 10.77, 34.17], [1.49, 3.78, 34.17], [-7.24, 10.06, 32.85], [-2.8, 13.01, 32.85], [-5.54, 10.38, 32.45], [-1.87, 11.54, 32.46], [-3.32, 10.42, 31.71], [-5.66, 12.19, 31.71], [-5.69, 9.41, 30.64], [-1.27, 12.29, 30.63], [-3.46, 9.48, 29.95], [-5.06, 12.96, 29.84], [-6.98, 12.09, 29.46], [-4.17, 11.44, 29.47], [-5.33, 13.62, 28.07], [-4.33, 8.93, 28.31], [-2.43, 10.49, 26.6], [-5.0, 11.22, 26.3], [-5.78, 12.9, 26.34], [-4.19, 9.42, 26.55], [-3.54, 13.39, 25.65], [-0.01, 0.94, 25.75], [2.37, 5.55, 42.69], [-5.52, 8.9, 42.7], [-4.01, 15.16, 42.02], [-4.46, 7.24, 42.03], [-2.31, 15.86, 42.09], [3.45, 7.79, 42.12], [-4.34, 7.72, 40.21], [-4.3, 14.74, 40.21], [-2.56, 16.31, 38.86], [2.95, 7.71, 38.86], [-5.03, 7.36, 38.46], [-4.5, 15.48, 38.46], [-8.02, 9.73, 37.73], [-3.06, 13.82, 37.72], [-5.18, 6.43, 36.63], [-3.88, 16.23, 36.63], [-4.01, 18.04, 35.89], [-2.45, 14.57, 35.88], [-6.48, 9.11, 35.49], [-1.52, 13.1, 35.49], [-2.69, 15.39, 34.17], [3.58, 8.41, 34.17], [-5.16, 14.68, 32.85], [-4.89, 8.38, 32.85], [-3.45, 15.01, 32.45], [-3.96, 6.91, 32.46], [-1.23, 15.05, 31.71], [-3.58, 16.82, 31.71], [-3.61, 14.05, 30.58], [-3.32, 7.65, 30.62], [-1.38, 14.11, 29.83], [-7.14, 8.3, 29.94], [-4.88, 16.75, 29.49], [-2.07, 16.08, 29.48], [-7.39, 9.21, 28.26], [-1.98, 13.7, 28.09], [-4.24, 5.67, 26.27], [-2.94, 15.93, 26.75], [-7.73, 8.59, 26.55], [-2.13, 14.37, 26.26], [-5.89, 8.83, 25.82], [-5.82, 14.16, 25.01]], "largest_force_eV_per_A": 0.079}, "notes_on_the_results": {"warnings": ["Alone, the slab of Nb₂O₅ has states deep in its gap, as a face that isn't fully reconstructed does. Its bare levels, the dipole and the work may therefore be far from a real surface's, and so may the line-up where the crystals hardly bond.", "The joined cell has rearranged, moving an atom of O in Nb₂O₅ by 1.3 Å, and another search could end elsewhere."]}, "run_times": ["structure search with the learned potential PET-MAD and D3 (240 atoms): 786 s on 16 vCPUs (AMD EPYC).", "r²SCAN+rVV10 potentials and edges of a bulk crystal in our DFT code, 2 runs (4 to 14 atoms): 6 to 8 s each on 16 vCPUs (AMD EPYC, Intel Xeon).", "HSE06 band edges of a bulk crystal in our DFT code (4 atoms): 20 s on 16 vCPUs (AMD EPYC).", "HSE06 band edges of a bulk crystal in our DFT code (14 atoms): 19 s on 16 vCPUs (Intel Xeon).", "r²SCAN+rVV10 relaxation of a slab in our DFT code, 3 runs (72 to 240 atoms): 146 to 1,951 s each on 16 vCPUs (AMD EPYC, Intel Xeon).", "r²SCAN+rVV10 single point of a slab in our DFT code, 3 runs (72 to 240 atoms): 40 to 233 s each on 16 vCPUs (AMD EPYC)."]}